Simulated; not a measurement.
{"material": "P6/mmm YSi₂(10-10) on P2₁3 RuSi(110)", "family": "metals on semiconductors and insulators", "design": {"substrate": "RuSi", "film": "YSi2 P6/mmm", "fit": 1}, "method": "One abrupt interface between two stoichiometric slabs in vacuum, at 0 K, with the film strained to the substrate. Indices are on the axes of each space group's standard setting. Each crystal was relaxed beforehand in r²SCAN+rVV10 in VASP. The learned potential PET-MAD ranked its faces and endings, and with D3 chose the arrangement, and but for magnetic metals and some other magnets set the film's thinning and inner displacements and each slab's far face, which DFT holds as they are. r²SCAN+rVV10 in our DFT code (PAW, 480 eV, dipole correction) relaxed up to 6 Å on each side of the interface, and the same atoms of each slab alone, for up to three pairs of endings. The values are those of the pair with the highest work of separation less the cost of its two cuts, which is the potential's less what the bare slabs gain in DFT. Band edges are those of the unstrained bulk crystals in HSE06, plus any spin–orbit shift from r²SCAN in VASP, lined up by the atoms' potentials in each slab's middle, and followed to the interface along any field there.", "check_against_measurements": {"summary": "The barriers were compared with published measurements on 249 pairs, whatever face was measured and with a pair's two barriers related by its measured gap, and were 0.45 eV off for electrons and 0.53 for holes (root mean square), with the largest misses on wide gaps. Their differences between two substrates under one metal beat predicting none, though for electrons only narrowly without the gaps of over 5 eV, but those between two metals on one substrate didn't: they were 0.44 eV off against 0.38, though 70% of those measured at 0.2 eV or more had the right sign. The works were compared with those of 62 pairs, mostly from liquid drops on ceramics or glass and then raised by 28% (the median by which the solid metals' calculated surface energies exceed their liquids' measured surface tensions), and were 0.76 J/m² too high on average, most of all on nitrides, SiC and diamond, and their differences were worse than predicting none (1.04 against 0.54 J/m²). The dipole is unchecked. Where two metals' barriers were calculated to differ by 0.65 eV or more, the measured difference was typically a third of that, so a ranking of metals is the calculation's, and may not hold in real contacts. The 25 electron barriers that were calculated at 0.6 eV or less, with 1.5 eV or more for holes, were 0.5 eV too low on average. About a fifth of the library was added after this comparison: most of its magnets, ordered alloys and semimetals, every crystal of over 24 atoms, and those with Pr, Nd or a noble gas. Eleven electron barriers with those metals, seven of them Cr's, were then 0.77 eV off, or 0.43 without Cr on BN, which was 2.2 eV too low. Three more were stopped unfinished.", "properties": {"electron barrier": {"bar": "missed, with an error in a change of substrate of 0.63 eV, against a bar of 0.40 and 1.31 for predicting no change", "least_change_taken_as_resolved": "0.65 eV"}, "hole barrier": {"bar": "missed, with an error in a change of substrate of 0.80 eV, against a bar of 0.40 and 1.71 for predicting no change", "least_change_taken_as_resolved": "0.8 eV"}}, "failed": {"a barrier's change between two metals on one substrate": "an error of 0.44 eV, against a bar of 0.40 and 0.38 for predicting no change", "work of separation": "an error in a change of 1.04 J/m², against a bar of 0.45 and 0.54 for predicting no change"}}, "known_limit": "Against measurements of liquid metals on crystals with a gap, this method's works of separation did worse than predicting no change. They are those of ideal, clean faces, and can be many times the measured ones, above all on diamond, SiC and nitrides.", "warnings": ["Nothing tests how far the two crystals would react in time, or whether this interface could be grown. Other faces, endings or oxygen contents can give very different values."], "caution": "Some of these results are doubtful; see the notes after them.", "substrate": {"formula": "RuSi", "space_group": "P2_13", "lattice_lengths_A": [4.701, 4.701, 4.701], "face": "(110)", "cells_in_the_ending": 1, "outer_planes_before_relaxing": "Si, RuSi at 0.6 Å, Ru₂ at 1.4 Å, RuSi at 2.2 Å", "on_the_relaxed_bare_face": "each element's outermost atom lies at a depth of 0.0 Å for Si and 0.5 Å for Ru", "hse06_gap_eV": 0.7, "r2scan_rvv10_gap_without_spin_orbit_coupling_eV": 0.3, "spin_orbit_coupling_included": true, "bare_ionisation_energy_eV": 5.49, "bare_electron_affinity_eV": 4.79}, "film": {"formula": "YSi2", "space_group": "P6/mmm", "lattice_lengths_A": [4.067, 4.067, 3.975], "face": "(10-10)", "cells_in_the_ending": 1, "outer_planes_before_relaxing": "Si, Y at 1.2 Å, Si at 2.3 Å", "on_the_relaxed_bare_face": "each element's outermost atom lies at a depth of 0.0 Å for Si and 1.1 Å for Y", "note": "The lattice lengths are the unstrained crystal's, and the bare levels the strained film's.", "bare_work_function_eV": 4.54}, "fit": "6 cells of YSi₂(10-10) on 3 of RuSi(110), with [1-210] along [1-11], in 93.8 Å² and 240 atoms; the film is strained by +0.1% and −3.4% in the plane and +1.4% along its normal", "values": {"electron_barrier_eV": 0.41, "hole_barrier_eV": 0.29, "work_of_separation_J_per_m2": 2.93, "shortest_distance_across_A": 2.29, "interface_dipole_eV": -0.66}, "standard_errors": {}, "definitions": {"electron_barrier_eV": "The substrate's conduction edge less the Fermi level.", "hole_barrier_eV": "The Fermi level less the substrate's valence edge.", "work_of_separation_J_per_m2": "The energy to part the interface into two relaxed slabs, with the film still strained.", "shortest_distance_across_A": "The shortest distance between an atom of the substrate and one of the film.", "interface_dipole_eV": "How far joining raises the film's levels against the substrate's, from where a common vacuum level puts them."}, "search": ["the learned potential PET-MAD, with D3's dispersion, relaxed 32 placings, and has a work of separation of 3.23 J/m² for this one", "RuSi ends, before relaxing and in one cell of its face, in Si, RuSi at 0.6 Å, Ru₂ at 1.4 Å, RuSi at 2.2 Å", "YSi₂ ends, before relaxing and in one cell of its face, in Si, Y at 1.2 Å, Si at 2.3 Å"], "other_endings": [], "bonding": "shortest distance across 2.29 Å (Si–Si, the film's atom first); contacts within 1.17 times their covalent radii and 0.7 Å of both atoms' shortest: Si–Si 6.4 per nm² at 2.29–2.59 Å, Si–Ru 14.9 per nm² at 2.34–2.74 Å, Y–Si 4.3 per nm² at 2.93–3.24 Å", "structure": {"cell_A": [[4.701, 6.648, 0.0], [-9.402, 6.648, 0.0], [0.0, 0.0, 50.4]], "symbols": "Si Ru Si Ru Ru Ru Si Si Si Ru Si Ru Ru Ru Si Si Si Ru Si Ru Ru Ru Si Si Si Ru Si Ru Ru Ru Si Si Si Ru Si Ru Ru Ru Si Si Si Ru Si Ru Ru Ru Si Si Si Ru Si Ru Ru Ru Si Si Si Ru Si Ru Ru Ru Si Si Si Ru Si Ru Ru Ru Si Si Si Ru Si Ru Ru Ru Si Si Si Ru Si Ru Ru Ru Si Si Si Ru Si Ru Ru Ru Si Si Si Ru Si Ru Ru Ru Si Si Si Ru Si Ru Ru Ru Si Si Si Ru Si Ru Ru Ru Si Si Si Ru Si Ru Ru Ru Si Si Si Ru Si Ru Ru Ru Si Si Si Ru Si Ru Ru Ru Si Si Si Ru Si Ru Ru Ru Si Si Si Ru Si Ru Ru Ru Si Si Si Ru Si Ru Ru Ru Si Si Si Y Si Si Y Si Si Y Si Si Y Si Si Y Si Si Y Si Si Y Si Si Y Si Si Y Si Si Y Si Si Y Si Si Y Si Si Y Si Si Y Si Si Y Si Si Y Si Si Y Si Si Y Si Si Y Si Si Y Si Si Y Si Si Y Si Si Y Si Si Y Si", "substrate_atoms": 168, "positions_from_the_learned_potential_A": [[-1.86, 9.88, 6.93], [-4.18, 9.28, 7.45], [-2.81, 7.29, 7.6], [-5.18, 6.75, 8.2], [-2.8, 11.65, 8.33], [-1.78, 9.07, 9.14], [-5.09, 4.45, 8.87], [-4.26, 8.38, 9.67], [-6.61, 6.61, 10.12], [-4.16, 12.5, 10.71], [-2.75, 10.6, 10.71], [-0.56, 9.98, 11.53], [-2.9, 8.31, 11.6], [-6.49, 5.78, 12.37], [-0.41, 7.73, 12.37], [-4.29, 11.63, 12.96], [-1.94, 9.97, 13.45], [-4.14, 9.17, 14.03], [-2.76, 7.23, 14.03], [-0.56, 6.65, 14.83], [-2.92, 11.63, 14.9], [-1.79, 9.11, 15.7], [-5.11, 4.4, 15.7], [-4.29, 8.31, 16.28], [-1.94, 6.65, 16.77], [-4.14, 12.5, 17.36], [-2.76, 10.56, 17.36], [-0.56, 9.97, 18.16], [-2.92, 8.31, 18.22], [-6.49, 5.78, 19.02], [-0.41, 7.73, 19.02], [-4.29, 11.63, 19.6], [-1.94, 9.97, 20.1], [-4.14, 9.17, 20.68], [-2.76, 7.23, 20.68], [-0.56, 6.65, 21.48], [-2.92, 11.63, 21.55], [-1.79, 9.11, 22.34], [-5.11, 4.4, 22.34], [-4.29, 8.31, 22.93], [-1.94, 6.65, 23.42], [-4.14, 12.5, 24.01], [-2.76, 10.56, 24.01], [-0.57, 9.97, 24.82], [-2.92, 8.3, 24.87], [-6.52, 5.75, 25.69], [-0.43, 7.72, 25.65], [-4.24, 11.62, 26.32], [-1.93, 9.94, 26.77], [-4.14, 9.18, 27.33], [-2.78, 7.19, 27.42], [-0.52, 6.68, 28.08], [-2.85, 11.54, 28.42], [-1.83, 8.96, 29.1], [-5.11, 4.3, 28.88], [-4.51, 8.26, 29.48], [-6.56, 9.88, 6.93], [0.52, 2.63, 7.45], [-7.51, 7.29, 7.6], [4.22, 6.75, 8.2], [1.9, 5.0, 8.33], [-6.48, 9.07, 9.14], [-5.09, 11.1, 8.87], [0.44, 1.73, 9.67], [2.79, 6.61, 10.12], [0.54, 5.86, 10.71], [1.96, 3.95, 10.71], [-5.26, 9.98, 11.53], [-7.6, 8.31, 11.6], [2.92, 5.78, 12.37], [-5.11, 7.73, 12.37], [0.41, 4.99, 12.96], [-6.64, 9.97, 13.45], [0.56, 2.53, 14.03], [-7.46, 7.23, 14.03], [-5.27, 6.65, 14.83], [1.79, 4.99, 14.9], [-6.49, 9.11, 15.7], [-5.11, 11.05, 15.7], [0.41, 1.66, 16.28], [-6.64, 6.65, 16.77], [0.56, 5.85, 17.36], [1.94, 3.91, 17.36], [-5.27, 9.97, 18.16], [-7.62, 8.31, 18.22], [2.92, 5.78, 19.02], [-5.11, 7.73, 19.02], [0.41, 4.99, 19.6], [-6.64, 9.97, 20.1], [0.56, 2.53, 20.68], [-7.46, 7.23, 20.68], [-5.27, 6.65, 21.48], [1.79, 4.99, 21.55], [-6.49, 9.11, 22.34], [-5.11, 11.05, 22.34], [0.41, 1.66, 22.93], [-6.64, 6.65, 23.42], [0.56, 5.85, 24.01], [1.94, 3.91, 24.01], [-5.23, 9.97, 24.79], [-7.6, 8.3, 24.87], [2.96, 5.77, 25.62], [-5.11, 7.7, 25.66], [0.36, 5.01, 26.2], [-6.69, 9.9, 26.61], [0.45, 2.52, 27.28], [-7.53, 7.17, 27.31], [-5.25, 6.57, 28.13], [1.82, 4.97, 28.04], [-6.66, 9.06, 28.88], [-5.17, 10.95, 28.89], [0.44, 1.7, 29.6], [-1.86, 3.23, 6.93], [0.52, 9.28, 7.45], [1.89, 7.29, 7.6], [-0.48, 6.75, 8.2], [-2.8, 5.0, 8.33], [-1.78, 2.42, 9.14], [-0.39, 4.45, 8.87], [0.44, 8.38, 9.67], [-1.91, 6.61, 10.12], [-4.16, 5.86, 10.71], [-2.75, 3.95, 10.71], [-0.56, 3.34, 11.53], [1.8, 8.31, 11.6], [-1.79, 5.78, 12.37], [-0.41, 1.08, 12.37], [-4.29, 4.99, 12.96], [-1.94, 3.32, 13.45], [0.56, 9.17, 14.03], [1.94, 7.23, 14.03], [4.14, 6.65, 14.83], [-2.92, 4.99, 14.9], [-1.79, 2.46, 15.7], [-0.41, 4.4, 15.7], [0.41, 8.31, 16.28], [2.76, 6.65, 16.77], [-4.14, 5.85, 17.36], [-2.76, 3.91, 17.36], [-0.56, 3.32, 18.16], [1.79, 8.31, 18.22], [-1.79, 5.78, 19.02], [-0.41, 1.08, 19.02], [-4.29, 4.99, 19.6], [-1.94, 3.32, 20.1], [0.56, 9.17, 20.68], [1.94, 7.23, 20.68], [4.14, 6.65, 21.48], [-2.92, 4.99, 21.55], [-1.79, 2.46, 22.34], [-0.41, 4.4, 22.34], [0.41, 8.31, 22.93], [2.76, 6.65, 23.42], [-4.14, 5.85, 24.01], [-2.76, 3.91, 24.01], [-0.57, 3.32, 24.77], [1.79, 8.31, 24.87], [-1.83, 5.78, 25.67], [-0.42, 1.07, 25.6], [-4.26, 5.0, 26.27], [-1.91, 3.3, 26.74], [0.57, 9.2, 27.31], [1.97, 7.24, 27.24], [4.2, 6.6, 28.18], [-2.85, 4.91, 28.25], [-1.81, 2.39, 29.13], [-0.46, 4.41, 28.79], [0.56, 8.44, 29.51], [3.62, 6.78, 43.47], [-5.38, 10.67, 42.38], [1.27, 3.47, 41.18], [2.45, 5.12, 39.97], [-6.56, 9.0, 38.76], [2.45, 5.13, 37.64], [3.63, 6.79, 36.44], [-5.36, 10.65, 35.27], [1.35, 3.54, 34.07], [2.36, 5.22, 32.08], [-6.48, 9.02, 31.92], [2.55, 6.47, 29.8], [1.27, 3.46, 43.47], [-7.74, 7.34, 42.38], [3.62, 6.79, 41.18], [0.1, 1.8, 39.97], [-4.21, 12.33, 38.76], [0.1, 1.8, 37.64], [1.28, 3.46, 36.44], [-7.72, 7.35, 35.26], [3.61, 6.69, 34.07], [0.13, 1.79, 32.94], [-4.24, 12.47, 31.63], [1.56, 4.05, 30.13], [0.49, 9.0, 43.47], [0.88, 6.23, 42.38], [-1.86, 5.68, 41.18], [-0.68, 7.34, 39.97], [-0.29, 4.57, 38.76], [-0.68, 7.34, 37.64], [0.49, 9.01, 36.44], [0.88, 6.23, 35.26], [-1.91, 5.73, 34.11], [-0.71, 7.32, 32.85], [-0.47, 4.44, 31.95], [-0.96, 6.97, 30.41], [-1.86, 5.68, 43.47], [-1.47, 2.91, 42.38], [0.49, 9.01, 41.18], [-3.03, 4.02, 39.97], [2.06, 7.9, 38.76], [-3.03, 4.02, 37.64], [-1.86, 5.68, 36.44], [-1.46, 2.91, 35.29], [0.43, 9.0, 34.16], [-3.13, 4.08, 32.93], [2.02, 8.02, 32.04], [-3.11, 3.95, 30.51], [-2.64, 11.22, 43.47], [-2.25, 8.45, 42.38], [-5.0, 7.9, 41.18], [-3.82, 9.56, 39.97], [-3.43, 6.79, 38.76], [-3.82, 9.56, 37.64], [-2.64, 11.22, 36.44], [-2.26, 8.47, 35.3], [-4.97, 7.83, 34.07], [-3.78, 9.62, 32.86], [-3.46, 6.78, 31.7], [-3.42, 10.07, 30.45], [-4.99, 7.89, 43.47], [-4.6, 5.13, 42.38], [-2.65, 11.22, 41.18], [-6.17, 6.23, 39.97], [-1.08, 10.11, 38.76], [-6.17, 6.23, 37.64], [-4.99, 7.9, 36.44], [-4.61, 5.13, 35.33], [-2.6, 11.3, 34.06], [-6.18, 6.22, 32.59], [-1.0, 10.06, 31.87], [-6.82, 6.77, 29.9]], "relaxed_positions_A": [[-1.86, 9.88, 6.93], [-4.18, 9.28, 7.45], [-2.81, 7.29, 7.6], [-5.18, 6.75, 8.2], [-2.8, 11.65, 8.33], [-1.78, 9.07, 9.14], [-5.09, 4.45, 8.87], [-4.26, 8.38, 9.67], [-6.61, 6.61, 10.12], [-4.16, 12.5, 10.71], [-2.75, 10.6, 10.71], [-0.56, 9.98, 11.53], [-2.9, 8.31, 11.6], [-6.49, 5.78, 12.37], [-0.41, 7.73, 12.37], [-4.29, 11.63, 12.96], [-1.94, 9.97, 13.45], [-4.14, 9.17, 14.03], [-2.76, 7.23, 14.03], [-0.56, 6.65, 14.83], [-2.92, 11.63, 14.9], [-1.79, 9.11, 15.7], [-5.11, 4.4, 15.7], [-4.29, 8.31, 16.28], [-1.94, 6.65, 16.77], [-4.14, 12.5, 17.36], [-2.76, 10.56, 17.36], [-0.56, 9.97, 18.16], [-2.92, 8.31, 18.22], [-6.49, 5.78, 19.02], [-0.41, 7.73, 19.02], [-4.29, 11.63, 19.6], [-1.94, 9.97, 20.1], [-4.14, 9.17, 20.68], [-2.76, 7.23, 20.68], [-0.56, 6.65, 21.48], [-2.92, 11.63, 21.55], [-1.79, 9.11, 22.34], [-5.11, 4.4, 22.34], [-4.29, 8.31, 22.93], [-1.94, 6.65, 23.42], [-4.14, 12.5, 24.01], [-2.76, 10.56, 24.01], [-0.57, 9.98, 24.81], [-2.91, 8.3, 24.87], [-6.5, 5.77, 25.67], [-0.43, 7.72, 25.67], [-4.26, 11.62, 26.29], [-1.92, 9.92, 26.78], [-4.15, 9.14, 27.33], [-2.76, 7.18, 27.42], [-0.53, 6.69, 28.12], [-2.89, 11.56, 28.27], [-1.8, 9.02, 29.09], [-5.09, 4.34, 28.99], [-4.5, 8.29, 29.59], [-6.56, 9.88, 6.93], [0.52, 2.63, 7.45], [-7.51, 7.29, 7.6], [4.22, 6.75, 8.2], [1.9, 5.0, 8.33], [-6.48, 9.07, 9.14], [-5.09, 11.1, 8.87], [0.44, 1.73, 9.67], [2.79, 6.61, 10.12], [0.54, 5.86, 10.71], [1.96, 3.95, 10.71], [-5.26, 9.98, 11.53], [-7.6, 8.31, 11.6], [2.92, 5.78, 12.37], [-5.11, 7.73, 12.37], [0.41, 4.99, 12.96], [-6.64, 9.97, 13.45], [0.56, 2.53, 14.03], [-7.46, 7.23, 14.03], [-5.27, 6.65, 14.83], [1.79, 4.99, 14.9], [-6.49, 9.11, 15.7], [-5.11, 11.05, 15.7], [0.41, 1.66, 16.28], [-6.64, 6.65, 16.77], [0.56, 5.85, 17.36], [1.94, 3.91, 17.36], [-5.27, 9.97, 18.16], [-7.62, 8.31, 18.22], [2.92, 5.78, 19.02], [-5.11, 7.73, 19.02], [0.41, 4.99, 19.6], [-6.64, 9.97, 20.1], [0.56, 2.53, 20.68], [-7.46, 7.23, 20.68], [-5.27, 6.65, 21.48], [1.79, 4.99, 21.55], [-6.49, 9.11, 22.34], [-5.11, 11.05, 22.34], [0.41, 1.66, 22.93], [-6.64, 6.65, 23.42], [0.56, 5.85, 24.01], [1.94, 3.91, 24.01], [-5.24, 9.97, 24.79], [-7.6, 8.3, 24.87], [2.94, 5.78, 25.63], [-5.1, 7.7, 25.66], [0.36, 5.0, 26.22], [-6.68, 9.91, 26.64], [0.48, 2.49, 27.28], [-7.52, 7.17, 27.32], [-5.27, 6.6, 28.16], [1.79, 4.95, 28.06], [-6.66, 9.06, 28.9], [-5.14, 10.96, 28.96], [0.46, 1.63, 29.6], [-1.86, 3.23, 6.93], [0.52, 9.28, 7.45], [1.89, 7.29, 7.6], [-0.48, 6.75, 8.2], [-2.8, 5.0, 8.33], [-1.78, 2.42, 9.14], [-0.39, 4.45, 8.87], [0.44, 8.38, 9.67], [-1.91, 6.61, 10.12], [-4.16, 5.86, 10.71], [-2.75, 3.95, 10.71], [-0.56, 3.34, 11.53], [1.8, 8.31, 11.6], [-1.79, 5.78, 12.37], [-0.41, 1.08, 12.37], [-4.29, 4.99, 12.96], [-1.94, 3.32, 13.45], [0.56, 9.17, 14.03], [1.94, 7.23, 14.03], [4.14, 6.65, 14.83], [-2.92, 4.99, 14.9], [-1.79, 2.46, 15.7], [-0.41, 4.4, 15.7], [0.41, 8.31, 16.28], [2.76, 6.65, 16.77], [-4.14, 5.85, 17.36], [-2.76, 3.91, 17.36], [-0.56, 3.32, 18.16], [1.79, 8.31, 18.22], [-1.79, 5.78, 19.02], [-0.41, 1.08, 19.02], [-4.29, 4.99, 19.6], [-1.94, 3.32, 20.1], [0.56, 9.17, 20.68], [1.94, 7.23, 20.68], [4.14, 6.65, 21.48], [-2.92, 4.99, 21.55], [-1.79, 2.46, 22.34], [-0.41, 4.4, 22.34], [0.41, 8.31, 22.93], [2.76, 6.65, 23.42], [-4.14, 5.85, 24.01], [-2.76, 3.91, 24.01], [-0.58, 3.32, 24.79], [1.78, 8.31, 24.87], [-1.81, 5.78, 25.65], [-0.42, 1.06, 25.61], [-4.27, 5.0, 26.27], [-1.92, 3.3, 26.76], [0.56, 9.19, 27.31], [1.94, 7.23, 27.29], [4.12, 6.59, 28.2], [-2.87, 4.92, 28.24], [-1.77, 2.42, 29.1], [-0.45, 4.45, 28.92], [0.59, 8.46, 29.56], [3.64, 6.84, 43.59], [-5.37, 10.72, 42.5], [1.28, 3.52, 41.3], [2.46, 5.18, 40.09], [-6.55, 9.06, 38.88], [2.46, 5.18, 37.76], [3.64, 6.84, 36.56], [-5.34, 10.72, 35.47], [1.37, 3.6, 34.21], [2.37, 5.29, 32.06], [-6.42, 9.1, 32.03], [2.49, 6.47, 29.87], [1.29, 3.51, 43.59], [-7.72, 7.39, 42.5], [3.64, 6.84, 41.3], [0.11, 1.85, 40.09], [-4.2, 12.38, 38.88], [0.11, 1.85, 37.76], [1.29, 3.52, 36.56], [-7.72, 7.41, 35.43], [3.63, 6.77, 34.21], [0.16, 1.85, 33.0], [-4.25, 12.49, 31.73], [1.53, 4.03, 30.19], [0.5, 9.05, 43.59], [0.9, 6.29, 42.5], [-1.85, 5.73, 41.3], [-0.67, 7.39, 40.09], [-0.28, 4.62, 38.88], [-0.67, 7.39, 37.76], [0.5, 9.06, 36.56], [0.88, 6.3, 35.49], [-1.89, 5.78, 34.26], [-0.65, 7.36, 32.96], [-0.46, 4.52, 32.09], [-0.97, 7.04, 30.46], [-1.85, 5.73, 43.59], [-1.45, 2.96, 42.5], [0.5, 9.06, 41.3], [-3.02, 4.07, 40.09], [2.07, 7.95, 38.88], [-3.02, 4.07, 37.76], [-1.85, 5.73, 36.56], [-1.46, 2.96, 35.44], [0.47, 9.06, 34.29], [-3.12, 4.16, 32.98], [2.04, 8.07, 32.13], [-3.07, 3.99, 30.52], [-2.63, 11.27, 43.59], [-2.24, 8.5, 42.5], [-4.98, 7.95, 41.3], [-3.8, 9.61, 40.09], [-3.41, 6.84, 38.88], [-3.81, 9.61, 37.76], [-2.63, 11.27, 36.56], [-2.23, 8.53, 35.48], [-4.96, 7.91, 34.24], [-3.77, 9.71, 32.95], [-3.4, 6.9, 31.92], [-3.35, 10.16, 30.46], [-4.98, 7.94, 43.59], [-4.59, 5.18, 42.5], [-2.63, 11.27, 41.3], [-6.15, 6.28, 40.09], [-1.06, 10.16, 38.88], [-6.16, 6.29, 37.76], [-4.98, 7.95, 36.56], [-4.58, 5.18, 35.48], [-2.55, 11.42, 34.16], [-6.18, 6.27, 32.34], [-0.98, 10.07, 31.99], [-6.8, 6.73, 29.97]], "largest_force_eV_per_A": 0.056}, "notes_on_the_results": {"warnings": ["Alone, the slab of RuSi has states deep in its gap, as a face that isn't fully reconstructed does. Its bare levels, the dipole and the work may therefore be far from a real surface's, and so may the line-up where the crystals hardly bond.", "The joined cell has rearranged, moving an atom of Si in YSi₂ by 2.6 Å, and another search could end elsewhere."]}, "run_times": ["structure search with the learned potential PET-MAD and D3 (240 atoms): 568 s on 16 vCPUs (AMD EPYC).", "r²SCAN+rVV10 potentials and edges of a bulk crystal in our DFT code (8 atoms): 6 s on 16 vCPUs (AMD EPYC).", "HSE06 band edges of a bulk crystal in our DFT code (8 atoms): 9 s on 16 vCPUs (AMD EPYC).", "r²SCAN+rVV10 relaxation of a slab in our DFT code, 3 runs (72 to 240 atoms): 102 to 1,234 s each on 16 vCPUs (Intel Xeon).", "r²SCAN+rVV10 single point of a slab in our DFT code (240 atoms): 424 s on 60 vCPUs (Intel Xeon).", "r²SCAN+rVV10 single point of a slab in our DFT code, 2 runs (72 to 168 atoms): 57 to 658 s each on 16 vCPUs (Intel Xeon)."]}